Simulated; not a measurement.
{"series": "On Ru(0001) with an adatom, one Ru atom takes 2 Cl and then one CO after another", "what_changes": "their number", "about": "These values are gathered from the members' own records, and the series may have further members that aren't given here. A pair of members is compared in the methods that have both. The methods disagree on it if two put it in opposite orders, each by more than any stated margin, and it's otherwise too close to tell if one is within that margin. Signs are counted likewise. A percentage is null where the mean size is within the margin. Agreement between methods doesn't show that they're right.", "quantities": [{"quantity": "the energy to take up the last ligand, in eV", "methods_and_checks": ["A model of a step in thermal atomic layer etching. Materials and reagents are varied systematically, so this pair needn't be a known or workable etch. Each value is the energy of its equation's right side less the left, so a large positive one is a very unfavourable step. What isn't in square brackets is a gas. Each gas is the one written molecule, though some would condense or form dimers, as those of Al and Ga do strongly. Plane-wave PAW DFT, with no zero-point terms. Learned potentials proposed the structures, r²SCAN+rVV10 converged them, and any other method is a single point on those. RPBE has no dispersion term, so can put a state that dispersion binds, as it does a large adsorbed molecule, far too high. This sort of step hasn't been checked against measurements on surfaces."], "members": [{"member": "1", "note": "[Ru with 2 Cl] + CO → [Ru with 2 Cl and 1 CO]. No carbonyl was checked against measurements, and these methods may all bind CO far too strongly. The hybrids bind two CO to gaseous CoCl₂, NiCl₂ and CuCl 24 to 59% more weakly than r²SCAN+rVV10 does. With 2 Cl and 1 CO, a CO is bound side-on, by its O too. By a learned potential, the surface with 2 Cl and 1 CO on its Ru atom is metastable by about 0.6 eV. Its own record lists a doubt.", "r²SCAN+rVV10": -1.89, "rev-vdW-DF2": -1.64, "RPBE": -1.05}, {"member": "2", "note": "[Ru with 2 Cl and 1 CO] + CO → [Ru with 2 Cl and 2 CO]. No carbonyl was checked against measurements, and these methods may all bind CO far too strongly. The hybrids bind two CO to gaseous CoCl₂, NiCl₂ and CuCl 24 to 59% more weakly than r²SCAN+rVV10 does. With 2 Cl and 1 CO, a CO is bound side-on, by its O too. By a learned potential, the surface with 2 Cl and 1 CO on its Ru atom is metastable by about 0.6 eV. Its own record lists a doubt.", "r²SCAN+rVV10": -2.31, "rev-vdW-DF2": -2.22, "RPBE": -1.72}, {"member": "3", "note": "[Ru with 2 Cl and 2 CO] + CO → [Ru with 2 Cl and 3 CO]. No carbonyl was checked against measurements, and these methods may all bind CO far too strongly. The hybrids bind two CO to gaseous CoCl₂, NiCl₂ and CuCl 24 to 59% more weakly than r²SCAN+rVV10 does. With 2 Cl and 3 CO, a ligand is mainly bonded to a terrace atom. By a learned potential, the surface with 2 Cl and 2 CO on its Ru atom is metastable by about 0.4 eV. Its own record lists a doubt.", "r²SCAN+rVV10": -1.44, "rev-vdW-DF2": -1.35, "RPBE": -0.97}], "agreement": {"margin": 0.03, "all methods but RPBE": {"on_each_member's_sign": {"agree": 3, "disagree": 0}, "on_each_pair's_order": {"agree": 3, "disagree": 0}}, "all methods": {"on_each_member's_sign": {"agree": 3, "disagree": 0}, "on_each_pair's_order": {"agree": 3, "disagree": 0}}, "rev-vdW-DF2 against r²SCAN+rVV10": {"on_each_member's_sign": {"agree": 3, "disagree": 0}, "on_each_pair's_order": {"agree": 3, "disagree": 0}, "mean_difference": 0.143, "mean_absolute_difference_as_percent_of_the_mean_size": 7.6, "mean_absolute_difference_in_changes_between_members_as_percent_of_their_mean_size": 18.4}, "RPBE against r²SCAN+rVV10": {"on_each_member's_sign": {"agree": 3, "disagree": 0}, "on_each_pair's_order": {"agree": 3, "disagree": 0}, "mean_difference": 0.633, "mean_absolute_difference_as_percent_of_the_mean_size": 33.7, "mean_absolute_difference_in_changes_between_members_as_percent_of_their_mean_size": 42.5}}}, {"quantity": "the energy for the atom to leave with its ligands, in eV", "methods_and_checks": ["A model of a step in thermal atomic layer etching. Materials and reagents are varied systematically, so this pair needn't be a known or workable etch. Each value is the energy of its equation's right side less the left, so a large positive one is a very unfavourable step. What isn't in square brackets is a gas. Each gas is the one written molecule, though some would condense or form dimers, as those of Al and Ga do strongly. Plane-wave PAW DFT, with no zero-point terms. Learned potentials proposed the structures, r²SCAN+rVV10 converged them, and any other method is a single point on those. RPBE has no dispersion term, so can put a state that dispersion binds, as it does a large adsorbed molecule, far too high. This sort of step hasn't been checked against measurements on surfaces."], "members": [{"member": "1", "note": "[Ru with 2 Cl and 1 CO] → [flat surface] + RuCl₂(CO). No carbonyl was checked against measurements, and these methods may all bind CO far too strongly. The hybrids bind two CO to gaseous CoCl₂, NiCl₂ and CuCl 24 to 59% more weakly than r²SCAN+rVV10 does. With 2 Cl and 1 CO, a CO is bound side-on, by its O too. In r²SCAN+rVV10 another spin of RuCl₂(CO) lies within 0.3 eV, which the other methods didn't calculate and may prefer. By a learned potential, the surface with 2 Cl and 1 CO on its Ru atom is metastable by about 0.6 eV. Its own record lists a doubt.", "r²SCAN+rVV10": 4.74, "rev-vdW-DF2": 4.51, "RPBE": 2.54}, {"member": "2", "note": "[Ru with 2 Cl and 2 CO] → [flat surface] + RuCl₂(CO)₂. No carbonyl was checked against measurements, and these methods may all bind CO far too strongly. The hybrids bind two CO to gaseous CoCl₂, NiCl₂ and CuCl 24 to 59% more weakly than r²SCAN+rVV10 does. By a learned potential, the surface with 2 Cl and 2 CO on its Ru atom is metastable by about 0.4 eV. Its own record lists a doubt.", "r²SCAN+rVV10": 5.01, "rev-vdW-DF2": 4.55, "RPBE": 2.45}, {"member": "3", "note": "[Ru with 2 Cl and 3 CO] → [flat surface] + RuCl₂(CO)₃. No carbonyl was checked against measurements, and these methods may all bind CO far too strongly. The hybrids bind two CO to gaseous CoCl₂, NiCl₂ and CuCl 24 to 59% more weakly than r²SCAN+rVV10 does. With 2 Cl and 3 CO, a ligand is mainly bonded to a terrace atom. By DFT, the surface with 2 Cl and 3 CO on its Ru atom is metastable by about 0.2 eV. Its own record lists a doubt.", "r²SCAN+rVV10": 4.85, "rev-vdW-DF2": 4.37, "RPBE": 2.22}], "agreement": {"margin": 0.03, "all methods but RPBE": {"on_each_member's_sign": {"agree": 3, "disagree": 0}, "on_each_pair's_order": {"agree": 2, "disagree": 1}}, "all methods": {"on_each_member's_sign": {"agree": 3, "disagree": 0}, "on_each_pair's_order": {"agree": 1, "disagree": 2}}, "rev-vdW-DF2 against r²SCAN+rVV10": {"on_each_member's_sign": {"agree": 3, "disagree": 0}, "on_each_pair's_order": {"agree": 2, "disagree": 1}, "mean_difference": -0.39, "mean_absolute_difference_as_percent_of_the_mean_size": 8.0, "mean_absolute_difference_in_changes_between_members_as_percent_of_their_mean_size": 92.6}, "RPBE against r²SCAN+rVV10": {"on_each_member's_sign": {"agree": 3, "disagree": 0}, "on_each_pair's_order": {"agree": 1, "disagree": 2}, "mean_difference": -2.46, "mean_absolute_difference_as_percent_of_the_mean_size": 50.6, "mean_absolute_difference_in_changes_between_members_as_percent_of_their_mean_size": 159.3}}}, {"quantity": "the energy of the whole removal from this site, in eV", "methods_and_checks": ["A model of a step in thermal atomic layer etching. Materials and reagents are varied systematically, so this pair needn't be a known or workable etch. Each value is the energy of its equation's right side less the left, so a large positive one is a very unfavourable step. What isn't in square brackets is a gas. Each gas is the one written molecule, though some would condense or form dimers, as those of Al and Ga do strongly. Plane-wave PAW DFT, with no zero-point terms. Learned potentials proposed the structures, r²SCAN+rVV10 converged them, and any other method is a single point on those. RPBE has no dispersion term, so can put a state that dispersion binds, as it does a large adsorbed molecule, far too high. This sort of step hasn't been checked against measurements on surfaces."], "members": [{"member": "1", "note": "[surface] + 2 HCl + CO → [flat surface] + RuCl₂(CO) + H₂. No carbonyl was checked against measurements, and these methods may all bind CO far too strongly. The hybrids bind two CO to gaseous CoCl₂, NiCl₂ and CuCl 24 to 59% more weakly than r²SCAN+rVV10 does. In r²SCAN+rVV10 another spin of RuCl₂(CO) lies within 0.3 eV, which the other methods didn't calculate and may prefer. Its own record lists a doubt.", "r²SCAN+rVV10": -0.53, "rev-vdW-DF2": -0.24, "RPBE": -0.65}, {"member": "2", "note": "[surface] + 2 HCl + 2 CO → [flat surface] + RuCl₂(CO)₂ + H₂. No carbonyl was checked against measurements, and these methods may all bind CO far too strongly. The hybrids bind two CO to gaseous CoCl₂, NiCl₂ and CuCl 24 to 59% more weakly than r²SCAN+rVV10 does. Its own record lists a doubt.", "r²SCAN+rVV10": -2.56, "rev-vdW-DF2": -2.43, "RPBE": -2.46}, {"member": "3", "note": "[surface] + 2 HCl + 3 CO → [flat surface] + RuCl₂(CO)₃ + H₂. No carbonyl was checked against measurements, and these methods may all bind CO far too strongly. The hybrids bind two CO to gaseous CoCl₂, NiCl₂ and CuCl 24 to 59% more weakly than r²SCAN+rVV10 does. Its own record lists a doubt.", "r²SCAN+rVV10": -4.16, "rev-vdW-DF2": -3.96, "RPBE": -3.65}], "agreement": {"margin": 0.03, "all methods but RPBE": {"on_each_member's_sign": {"agree": 3, "disagree": 0}, "on_each_pair's_order": {"agree": 3, "disagree": 0}}, "all methods": {"on_each_member's_sign": {"agree": 3, "disagree": 0}, "on_each_pair's_order": {"agree": 3, "disagree": 0}}, "rev-vdW-DF2 against r²SCAN+rVV10": {"on_each_member's_sign": {"agree": 3, "disagree": 0}, "on_each_pair's_order": {"agree": 3, "disagree": 0}, "mean_difference": 0.207, "mean_absolute_difference_as_percent_of_the_mean_size": 8.6, "mean_absolute_difference_in_changes_between_members_as_percent_of_their_mean_size": 4.4}, "RPBE against r²SCAN+rVV10": {"on_each_member's_sign": {"agree": 3, "disagree": 0}, "on_each_pair's_order": {"agree": 3, "disagree": 0}, "mean_difference": 0.163, "mean_absolute_difference_as_percent_of_the_mean_size": 10.1, "mean_absolute_difference_in_changes_between_members_as_percent_of_their_mean_size": 17.4}}}, {"quantity": "the energy of the whole removal from the bulk crystal, in eV", "methods_and_checks": ["A model of a step in thermal atomic layer etching. Materials and reagents are varied systematically, so this pair needn't be a known or workable etch. Each value is the energy of its equation's right side less the left, so a large positive one is a very unfavourable step. What isn't in square brackets is a gas. Each gas is the one written molecule, though some would condense or form dimers, as those of Al and Ga do strongly. Plane-wave PAW DFT, with no zero-point terms. Learned potentials proposed the structures, r²SCAN+rVV10 converged them, and any other method is a single point on those. RPBE has no dispersion term, so can put a state that dispersion binds, as it does a large adsorbed molecule, far too high. This sort of step hasn't been checked against measurements on surfaces."], "members": [{"member": "1", "note": "[Ru's share of the crystal] + 2 HCl + CO → RuCl₂(CO) + H₂. No carbonyl was checked against measurements, and these methods may all bind CO far too strongly. The hybrids bind two CO to gaseous CoCl₂, NiCl₂ and CuCl 24 to 59% more weakly than r²SCAN+rVV10 does. In r²SCAN+rVV10 another spin of RuCl₂(CO) lies within 0.3 eV, which the other methods didn't calculate and may prefer. Its own record lists a doubt.", "r²SCAN+rVV10": 1.2, "rev-vdW-DF2": 1.49, "RPBE": 0.94}, {"member": "2", "note": "[Ru's share of the crystal] + 2 HCl + 2 CO → RuCl₂(CO)₂ + H₂. No carbonyl was checked against measurements, and these methods may all bind CO far too strongly. The hybrids bind two CO to gaseous CoCl₂, NiCl₂ and CuCl 24 to 59% more weakly than r²SCAN+rVV10 does. Its own record lists a doubt.", "r²SCAN+rVV10": -0.83, "rev-vdW-DF2": -0.69, "RPBE": -0.87}, {"member": "3", "note": "[Ru's share of the crystal] + 2 HCl + 3 CO → RuCl₂(CO)₃ + H₂. No carbonyl was checked against measurements, and these methods may all bind CO far too strongly. The hybrids bind two CO to gaseous CoCl₂, NiCl₂ and CuCl 24 to 59% more weakly than r²SCAN+rVV10 does. Its own record lists a doubt.", "r²SCAN+rVV10": -2.43, "rev-vdW-DF2": -2.23, "RPBE": -2.06}], "agreement": {"margin": 0.03, "all methods but RPBE": {"on_each_member's_sign": {"agree": 3, "disagree": 0}, "on_each_pair's_order": {"agree": 3, "disagree": 0}}, "all methods": {"on_each_member's_sign": {"agree": 3, "disagree": 0}, "on_each_pair's_order": {"agree": 3, "disagree": 0}}, "rev-vdW-DF2 against r²SCAN+rVV10": {"on_each_member's_sign": {"agree": 3, "disagree": 0}, "on_each_pair's_order": {"agree": 3, "disagree": 0}, "mean_difference": 0.21, "mean_absolute_difference_as_percent_of_the_mean_size": 14.1, "mean_absolute_difference_in_changes_between_members_as_percent_of_their_mean_size": 4.1}, "RPBE against r²SCAN+rVV10": {"on_each_member's_sign": {"agree": 3, "disagree": 0}, "on_each_pair's_order": {"agree": 3, "disagree": 0}, "mean_difference": 0.0233, "mean_absolute_difference_as_percent_of_the_mean_size": 15.0, "mean_absolute_difference_in_changes_between_members_as_percent_of_their_mean_size": 17.4}}}]}